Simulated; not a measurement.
{"formula": "Y2MnO2Se2", "space_group": "P-4m2", "property": "Bader charges", "method": {"name": "r²SCAN, with Bader's analysis of the density", "program": "our DFT code", "known_error": "In our tests on over 100 crystals, our DFT code's and VASP's mean charges of an element differed by 0.01 e in the median, and by about 0.3 e at most, in perchlorates, where our DFT code's match a calculation with all the electrons."}, "notes": ["A Bader charge is not an oxidation state: in a salt it's usually smaller, and in an alloy it also counts how the atoms share the space.", "Our own script averages the atoms' charges, and gives any maximum of the density on a bond between two like atoms of a non-metal or metalloid to those atoms.", "The remaining notes are on the crystal's structure and ground state.", "r²SCAN can choose the wrong magnetic order, or give one to a crystal that really has none."], "caution": "The crystal's structure or ground state is in some doubt; see the notes after the results.", "values": {"mean_charges_e": {"Y": 2.16, "Mn": 1.08, "O": -1.42, "Se": -1.28}, "mean_basin_volumes_Å3": {"Y": 13.6, "Mn": 14.7, "O": 12.7, "Se": 32.9}}, "structure": {"cell": {"a": 3.857, "c": 8.95}, "sites": [["Y", "2g", 0, 0.5, 0.3753], ["Mn", "1a", 0, 0, 0], ["O", "1c", 0.5, 0.5, 0.5], ["O", "1d", 0, 0, 0.5], ["Se", "2g", 0, 0.5, 0.8184]], "relaxed_in": "r²SCAN", "starting_structure": "a guess, made by putting other elements into another crystal's structure, and relaxing or resizing it with learned potentials"}, "ground_state": {"method": "r²SCAN", "program": "our DFT code", "energy_above_hull_meV_per_atom": 17, "magnetic_order": "antiferromagnetic"}, "notes_on_the_results": {"notes": ["The remaining notes are on the crystal's structure and ground state.", "Learned potentials relaxed some other structures of this formula and put them higher, and DFT didn't calculate them, so one may still be lower.", "Without a U, the gap in r²SCAN of a compound with moments on an open d shell can be several times too narrow."]}, "run_times": {"this_property": ["Our DFT code, r²SCAN single point with Bader charges (14 atoms, 147 k-points, spin-polarised): 45 s on 4 vCPUs (AMD EPYC)."]}}